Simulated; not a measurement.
{"formula": "Na3TcO4", "space_group": "P2/c", "property": "effective masses", "method": {"name": "r²SCAN without spin–orbit coupling or phonons, as the bare bands' conductivity masses, averaged over each edge's carriers at 300 K", "program": "The DFT code and BoltzTraP2 26.3.1", "known_error": "Our tests don't cover masses that fail their checks, or that are from a gap under 0.1 eV."}, "notes": ["Carrier masses, by BoltzTraP2 on the DFT code's bands in r²SCAN without spin–orbit coupling, whose gap is 0.08 eV. They are averaged over the carriers in all of a band edge's valleys at 300 K, with one relaxation time. Below, k is in the reciprocal axes of the conventional cell. The figures in these notes are only a guide, and aren't given as values.", "The remaining notes are on the crystal's structure and ground state.", "r²SCAN can choose the wrong magnetic order, or give one to a crystal that really has none."], "caution": "Some of these results are doubtful; see the notes after them.", "values": {"electron_mass_mₑ": null, "hole_mass_mₑ": null}, "structure": {"cell": {"a": 5.689, "b": 6.402, "c": 5.425, "beta": 110.07}, "sites": [["Na", "2e", 0, 0.1167, 0.25], ["Na", "2e", 0, 0.6222, 0.25], ["Na", "2f", 0.5, 0.3813, 0.25], ["Tc", "2f", 0.5, 0.8709, 0.25], ["O", "4g", 0.278, 0.3281, 0.5412], ["O", "4g", 0.3039, 0.1038, 1.0037]], "relaxed_in": "r²SCAN", "starting_structure": "a guess, made by putting other elements into another crystal's structure, and relaxing or resizing it with learned potentials"}, "ground_state": {"method": "r²SCAN", "program": "dft", "energy_above_hull_meV_per_atom": 0, "magnetic_order": "ferromagnetic", "kind_of_order_is_decided_in_this_method": false}, "notes_on_the_results": {"notes": ["Electrons, whose edge lies at a point near k = (0.35, 0, −0.36): 1.95 mₑ at 4° from [101], 2.20 along b and 14.5 along [10−1], with a harmonic mean of 2.90. Their density-of-states mass, that of one band with both spins which would hold as many carriers as all their valleys do, is 3.14 mₑ. At the edge's own wavevector, the next band of its spin lies 0.07 eV higher. Among the states within 0.1 eV of the edge, that vertical distance falls to zero. The other spin's edge lies about 0.81 eV higher.", "Holes, whose edge lies at the zone-boundary point k = (0, 0.5, 0): 1.01 mₑ at 7° from c, 5.52 at 7° from the normal to the bc plane and 6.06 along b, with a harmonic mean of 2.24. Their density-of-states mass, that of one band with both spins which would hold as many carriers as all their valleys do, is 1.81 mₑ. At the edge's own wavevector, the next band of its spin lies 0.68 eV lower. Among the states within 0.1 eV of the edge, that vertical distance falls to about 0.43 eV. The other spin's edge lies about 2.15 eV lower.", "With a gap under 0.1 eV the masses are unsure, since a slight error in the levels could close it, or change a light mass greatly.", "The remaining notes are on the crystal's structure and ground state.", "Learned potentials relaxed some other structures of this formula and put them higher, and DFT didn't calculate them, so one may still be lower.", "The magnetic order is undecided, since the lowest states are too close to rank with confidence.", "The gap depends on the order: in r²SCAN and on the same k-points, another state, with opposed spins and no net moment, has a gap of 0.43 eV.", "Without a U, the gap in r²SCAN of a compound with moments on an open d shell can be several times too narrow."]}, "run_times": {"this_property": ["r²SCAN single point with band energies, 6 runs (16 atoms, 480 k-points, spin-polarised): from 18 s (bands at 1 k-point) to 45 s (bands at 320 k-points) on 16 vCPUs, summing to 3.6 min.", "BoltzTraP2, band interpolation and Boltzmann transport (16 atoms, 4 bands, 610 irreducible k-points): 6 s on 4 vCPUs (Intel Xeon).", "Together these used 57 vCPU-minutes."]}}